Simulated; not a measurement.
{"title": "V dissolved in NbB₂", "series": ["Guests in NbB₂, between the sites", "Guests in NbB₂, on the Nb site", "V in conducting borides, oxides and phosphides, between the sites", "V in conducting borides, oxides and phosphides, on a metal's site"], "method": "Plane-wave PAW DFT in our DFT code, in a neutral periodic cell of the ideal crystal, of fixed size, at 0 K, with no zero-point energy or spin–orbit coupling. The learned potential PET-OMat-S 1.0 proposed starting structures, and gives none of the values. r²SCAN relaxed them with quicker settings: a 2×2×2 k-mesh, a smearing of 0.2 eV, coarser grids, larger cores for a host's late metals, and plane waves that fade out around 390 eV. r²SCAN's energies are single points at those structures, on a 6×6×5 mesh (interpolated from a coarser one) with that cutoff at 390 eV and a search for lower electronic and magnetic states, and are extrapolated from a smearing of 0.1 eV to none. PBEsol, RPBE and optB86b-vdW gave single points on the coarse mesh, with spin only where r²SCAN has moments and with those structures stretched to each one's own lattice, and take r²SCAN's correction for the mesh.", "definitions": "A solution energy is that of putting one guest atom in the crystal, and is positive where that costs energy. The guest comes from body-centred cubic V. A removed host atom joins its own pure element (body-centred cubic Nb; α-rhombohedral B), so energies for different sites aren't for one equilibrium. A relaxation volume is by how much the defect would swell the crystal at a fixed shape (which the bulk modulus also assumes), from the cell's pressure. The strain energy is roughly what that swelling would take off the solution energy, and hasn't been taken off.", "known_errors": "These solution energies haven't been checked against measurements. In tests, a final mesh 1.6 times as dense moved 9 solution energies by 0.03 eV on average (0.9% of their size, and 0.06 eV at most). Cells of twice the size moved 15 solution energies by 0.05 eV on average (1.4% of their size, and 0.19 eV at most). VASP in our DFT code's place moved 9 solution energies by 0.01 eV on average (0.3% of their size, and 0.03 eV at most).", "host": {"name": "NbB₂", "structure": "AlB₂ type", "space_group": "P6/mmm (191)", "r²SCAN lattice constants, Å": [3.102, 3.102, 3.324], "r²SCAN bulk modulus, GPa": 297, "supercell": "192 sites, at least 12.41 Å from their images", "formation energy, eV per atom": {"r²SCAN": -0.75, "PBEsol": -0.79, "RPBE": -0.71, "optB86b-vdW": -0.74}, "r²SCAN mean Bader charges, e": {"Nb": 1.42, "B": -0.71}}, "sites": {"on the Nb site": {"solution energy, eV": {"against pure Nb": {"r²SCAN": 0.16, "PBEsol": 0.26, "RPBE": 0.21, "optB86b-vdW": 0.22}}, "agreement": "r²SCAN, PBEsol, RPBE and optB86b-vdW put it from 0.16 to 0.26 eV, a spread of 62% of r²SCAN's value.", "in r²SCAN": {"guest's nearest atoms' distances, Å": {"B": [2.41, 2.41, 2.41, 2.41, 2.41, 2.41, 2.41, 2.41, 2.41, 2.41, 2.41, 2.41], "Nb": [3.1, 3.1, 3.1, 3.1, 3.1, 3.1]}, "guest's Bader charge, e": 1.28, "guest's Bader volume, Å³": 8.8, "guest's moment, μB": 1.15, "relaxation volume, Å³": -3.0, "guest's moment in the other methods, μB": {"PBEsol": 0.0, "RPBE": 0.31, "optB86b-vdW": 0.0}, "those distances in the perfect crystal, Å": {"B": [2.44, 2.44, 2.44, 2.44, 2.44, 2.44, 2.44, 2.44, 2.44, 2.44, 2.44, 2.44], "Nb": [3.1, 3.1, 3.1, 3.1, 3.1, 3.1]}, "guest's distance from the site, Å": 0.0, "largest move of a host atom, Å": 0.03, "strain energy of the fixed cell, eV": 0.0, "atoms around the guest (x y z from it, Å)": "B 0.00 1.77 1.64; B 0.00 -1.77 1.64; B 1.53 0.88 1.64; B -1.53 0.88 1.64; B 0.00 1.77 -1.64; B -1.53 -0.88 1.64; B 1.53 -0.88 1.64; B -1.53 0.88 -1.64; B 0.00 -1.77 -1.64; B 1.53 0.88 -1.64; B 1.53 -0.88 -1.64; B -1.53 -0.88 -1.64; Nb -3.10 0.00 0.00; Nb -1.55 2.68 0.00; Nb 3.10 0.00 0.00; Nb 1.55 2.68 0.00; Nb -1.55 -2.68 0.00; Nb 1.55 -2.68 0.00; Nb 0.00 0.00 3.35; Nb 0.00 0.00 -3.35"}}, "added, as an interstitial": {"solution energy, eV": {"r²SCAN": 7.96, "PBEsol": 8.14, "RPBE": 7.77, "optB86b-vdW": 7.83}, "agreement": "r²SCAN, PBEsol, RPBE and optB86b-vdW put it from 7.77 to 8.14 eV, a spread of 5% of r²SCAN's value.", "in r²SCAN": {"form": "The guest is on a site of B, 0.13 Å from its centre. Empty or shared site: B (1.7 Å from the guest). An atom of B (2.0 Å from the guest) lies off the sites, 1.56 Å from an atom of B. An atom of B (2.0 Å from the guest) lies off the sites, 1.56 Å from an atom of B.", "guest's nearest atoms' distances, Å": {"B": [1.97, 1.97, 2.01, 2.01]}, "guest's Bader charge, e": 0.64, "guest's Bader volume, Å³": 8.8, "guest's moment, μB": 0.0, "relaxation volume, Å³": 21.4, "atoms around the guest (x y z from it, Å)": "B 0.00 -1.81 0.78; B 0.00 -1.81 -0.78; B -1.67 1.11 0.00; B 1.67 1.11 0.00; Nb -1.64 -0.75 -1.87; Nb -1.64 -0.75 1.87; Nb 0.00 1.95 1.71; Nb 0.00 1.95 -1.71; Nb 1.64 -0.75 -1.87; Nb 1.64 -0.75 1.87; B -1.44 -2.53 0.00; B 1.45 -2.53 0.00; B -3.12 0.13 0.00; B 3.12 0.13 0.00; B -1.58 2.86 0.00; B 1.58 2.86 0.00; B 0.00 0.14 -3.37; B 0.00 0.14 3.37; B -3.05 -1.65 0.00; B 3.05 -1.65 0.00", "strain energy of the fixed cell, eV": 0.24}}}, "notes_on_the_results": {"doubts": ["In r²SCAN this ideal crystal would gain by forming vacancies at any chemical potentials, so a real one probably differs from it, and nothing is given for an equilibrium."]}, "run_times": ["r²SCAN relaxation of the perfect supercell, in our DFT code (192 atoms): 84 s on 16 vCPUs (AMD EPYC).", "r²SCAN single points at the full cutoff, on the fine mesh with a search for lower electronic states, and on the coarse mesh, in our DFT code (192 atoms): 821 s on 16 vCPUs (AMD EPYC).", "single points in PBEsol, RPBE, optB86b-vdW, in our DFT code (192 atoms): 158 s on 8 vCPUs (AMD EPYC).", "relaxations of a reference crystal or molecule in each functional, in our DFT code, 8 runs (1 to 36 atoms): 5 to 49 s each on 8 vCPUs (AMD EPYC).", "a search for single sites' forms with the learned potential PET-OMat-S 1.0, which only proposes structures (192 atoms): 76 s on 4 vCPUs (Intel Xeon).", "r²SCAN relaxations of one site, in our DFT code (192 atoms): 531 s on 8 vCPUs (AMD EPYC 9755).", "r²SCAN single points at the full cutoff, on the fine mesh with a search for lower electronic states, and on the coarse mesh, in our DFT code, 7 runs (192 to 193 atoms): 28 to 47 s each on one H100.", "single points in PBEsol, RPBE, optB86b-vdW, in our DFT code, 2 runs (192 to 193 atoms): 30 to 37 s each on one H100.", "a search for forms and paths with the learned potential PET-OMat-S 1.0, which only proposes structures (193 atoms): 2,584 s on 8 vCPUs (AMD EPYC).", "a stretch of the search for the lowest path, which is many r²SCAN relaxations and elastic bands, in our DFT code (193 atoms): 790 s on one H100."]}